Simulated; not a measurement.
{"material": "Fddd TiGe₂(001) on F-43m ZnTe(110)", "family": "metals on semiconductors and insulators", "design": {"substrate": "ZnTe", "film": "TiGe2", "fit": 1}, "method": "One abrupt interface between two stoichiometric slabs in vacuum, at 0 K, with the film strained to the substrate. Indices are on the axes of each space group's standard setting. Each crystal was relaxed beforehand in r²SCAN+rVV10 in VASP. The learned potential PET-MAD ranked its faces and endings, and with D3 chose the arrangement, and but for magnetic metals and some other magnets set the film's thinning and inner displacements and each slab's far face, which DFT holds as they are. r²SCAN+rVV10 in our DFT code (PAW, 480 eV, dipole correction) relaxed up to 6 Å on each side of the interface, and the same atoms of each slab alone, for up to three pairs of endings. The values are those of the pair with the highest work of separation less the cost of its two cuts, which is the potential's less what the bare slabs gain in DFT. Band edges are those of the unstrained bulk crystals in HSE06, plus any spin–orbit shift from r²SCAN in VASP, lined up by the atoms' potentials in each slab's middle, and followed to the interface along any field there.", "check_against_measurements": {"summary": "The barriers were compared with published measurements on 249 pairs, whatever face was measured and with a pair's two barriers related by its measured gap, and were 0.45 eV off for electrons and 0.53 for holes (root mean square), with the largest misses on wide gaps. Their differences between two substrates under one metal beat predicting none, though for electrons only narrowly without the gaps of over 5 eV, but those between two metals on one substrate didn't: they were 0.44 eV off against 0.38, though 70% of those measured at 0.2 eV or more had the right sign. The works were compared with those of 62 pairs, mostly from liquid drops on ceramics or glass and then raised by 28% (the median by which the solid metals' calculated surface energies exceed their liquids' measured surface tensions), and were 0.76 J/m² too high on average, most of all on nitrides, SiC and diamond, and their differences were worse than predicting none (1.04 against 0.54 J/m²). The dipole is unchecked. Where two metals' barriers were calculated to differ by 0.65 eV or more, the measured difference was typically a third of that, so a ranking of metals is the calculation's, and may not hold in real contacts. The 25 electron barriers that were calculated at 0.6 eV or less, with 1.5 eV or more for holes, were 0.5 eV too low on average. About a fifth of the library was added after this comparison: most of its magnets, ordered alloys and semimetals, every crystal of over 24 atoms, and those with Pr, Nd or a noble gas. Eleven electron barriers with those metals, seven of them Cr's, were then 0.77 eV off, or 0.43 without Cr on BN, which was 2.2 eV too low. Three more were stopped unfinished.", "properties": {"electron barrier": {"bar": "missed, with an error in a change of substrate of 0.63 eV, against a bar of 0.40 and 1.31 for predicting no change", "least_change_taken_as_resolved": "0.65 eV"}, "hole barrier": {"bar": "missed, with an error in a change of substrate of 0.80 eV, against a bar of 0.40 and 1.71 for predicting no change", "least_change_taken_as_resolved": "0.8 eV"}}, "failed": {"a barrier's change between two metals on one substrate": "an error of 0.44 eV, against a bar of 0.40 and 0.38 for predicting no change", "work of separation": "an error in a change of 1.04 J/m², against a bar of 0.45 and 0.54 for predicting no change"}}, "known_limit": "Against measurements of liquid metals on crystals with a gap, this method's works of separation did worse than predicting no change. They are those of ideal, clean faces, and can be many times the measured ones, above all on diamond, SiC and nitrides. Our DFT code often warns that a k-mesh, which is shifted off Γ, lacks the crystal's symmetry. For 107 bulk crystals with that warning, the HSE06 gaps were within 0.1 eV of VASP's. Its effect on the slabs is untested.", "warnings": ["Nothing tests how far the two crystals would react in time, or whether this interface could be grown. Other faces, endings or oxygen contents can give very different values."], "substrate": {"formula": "ZnTe", "space_group": "F-43m", "lattice_lengths_A": [6.085, 6.085, 6.085], "face": "(110)", "cells_in_the_ending": 1, "outer_planes_before_relaxing": "ZnTe, ZnTe at 2.2 Å", "on_the_relaxed_bare_face": "each element's outermost atom lies at a depth of 0.0 Å for Te and 0.7 Å for Zn", "hse06_gap_eV": 2.03, "r2scan_rvv10_gap_without_spin_orbit_coupling_eV": 1.83, "spin_orbit_coupling_included": true, "bare_ionisation_energy_eV": 5.37, "bare_electron_affinity_eV": 3.34}, "film": {"formula": "TiGe2", "space_group": "Fddd", "lattice_lengths_A": [5.016, 8.589, 8.74], "face": "(001)", "cells_in_the_ending": 1, "outer_planes_before_relaxing": "TiGe₂, TiGe₂ at 2.2 Å", "on_the_relaxed_bare_face": "each element's outermost atom lies at a depth of 0.0 Å for Ge and 0.5 Å for Ti", "note": "The lattice lengths are the unstrained crystal's, and the bare levels the strained film's.", "bare_work_function_eV": 4.28}, "fit": "5 cells of TiGe₂(001) on 4 of ZnTe(110), with [3-10] along [1-10], in 104.7 Å² and 162 atoms; the film is strained by −0.5% and −2.2% in the plane and +0.9% along its normal", "values": {"electron_barrier_eV": 0.97, "hole_barrier_eV": 1.06, "work_of_separation_J_per_m2": 0.76, "shortest_distance_across_A": 2.47, "interface_dipole_eV": -0.03}, "standard_errors": {}, "definitions": {"electron_barrier_eV": "The substrate's conduction edge less the Fermi level.", "hole_barrier_eV": "The Fermi level less the substrate's valence edge.", "work_of_separation_J_per_m2": "The energy to part the interface into two relaxed slabs, with the film still strained.", "shortest_distance_across_A": "The shortest distance between an atom of the substrate and one of the film.", "interface_dipole_eV": "How far joining raises the film's levels against the substrate's, from where a common vacuum level puts them."}, "search": ["the learned potential PET-MAD, with D3's dispersion, relaxed 32 placings, and has a work of separation of 0.90 J/m² for this one", "ZnTe ends, before relaxing and in one cell of its face, in ZnTe, ZnTe at 2.2 Å", "TiGe₂ ends, before relaxing and in one cell of its face, in TiGe₂, TiGe₂ at 2.2 Å"], "other_endings": [], "bonding": "shortest distance across 2.47 Å (Ge–Zn, the film's atom first); contacts within 1.17 times their covalent radii and 0.7 Å of both atoms' shortest: Ge–Zn 5.7 per nm² at 2.47–2.81 Å, Ti–Te 3.8 per nm² at 2.78–3.03 Å", "structure": {"cell_A": [[-8.606, 0.0, 0.0], [-4.303, -12.171, 0.0], [0.0, 0.0, 44.8]], "symbols": "Zn Te Zn Te Zn Te Zn Te Zn Te Zn Te Zn Te Zn Te Zn Te Zn Te Zn Te Zn Te Zn Te Zn Te Zn Te Zn Te Zn Te Zn Te Zn Te Zn Te Zn Te Zn Te Zn Te Zn Te Zn Te Zn Te Zn Te Zn Te Zn Te Zn Te Zn Te Zn Te Zn Te Zn Te Zn Te Zn Te Ti Ge Ge Ti Ge Ge Ti Ge Ge Ti Ge Ge Ti Ge Ge Ti Ge Ge Ti Ge Ge Ti Ge Ge Ti Ge Ge Ti Ge Ge Ti Ge Ge Ti Ge Ge Ti Ge Ge Ti Ge Ge Ti Ge Ge Ti Ge Ge Ti Ge Ge Ti Ge Ge Ti Ge Ge Ti Ge Ge Ti Ge Ge Ti Ge Ge Ti Ge Ge Ti Ge Ge Ti Ge Ge Ti Ge Ge Ti Ge Ge Ti Ge Ge Ti Ge Ge Ti Ge Ge", "substrate_atoms": 72, "positions_from_the_learned_potential_A": [[-8.61, -6.55, 7.72], [-6.46, -1.69, 6.99], [-6.46, -3.03, 9.25], [-8.61, -4.56, 9.36], [-8.61, -0.01, 11.51], [-6.45, -1.54, 11.46], [-6.45, -3.04, 13.63], [-8.61, -4.56, 13.63], [-8.61, -6.09, 15.78], [-6.45, -1.52, 15.78], [-6.45, -3.04, 17.93], [-8.61, -4.56, 17.93], [-8.62, -6.04, 20.1], [-6.46, -1.54, 20.08], [-6.46, -3.17, 22.14], [-8.65, -4.59, 22.33], [-8.59, -6.03, 24.59], [-6.45, -1.59, 24.2], [-4.31, -6.55, 7.72], [-2.15, -1.69, 6.99], [-2.15, -3.03, 9.25], [-4.31, -4.56, 9.36], [-4.3, -0.01, 11.51], [-2.15, -1.54, 11.46], [-2.15, -3.04, 13.63], [-4.3, -4.56, 13.63], [-4.3, -6.09, 15.78], [-2.15, -1.52, 15.78], [-2.15, -3.04, 17.93], [-4.3, -4.56, 17.93], [-4.29, -6.05, 20.1], [-2.15, -1.5, 20.07], [-2.15, -3.05, 22.16], [-4.26, -4.58, 22.32], [-4.34, -6.01, 24.58], [-2.16, -1.39, 24.31], [-4.31, -0.47, 7.72], [-6.46, -7.77, 6.99], [-6.46, -9.11, 9.25], [-8.61, -10.64, 9.36], [-8.61, -6.1, 11.51], [-6.45, -7.62, 11.46], [-6.45, -9.13, 13.63], [-8.61, -10.65, 13.63], [-4.3, 0.0, 15.78], [-6.45, -7.61, 15.78], [-6.45, -9.13, 17.93], [-8.61, -10.65, 17.93], [-4.32, -0.0, 20.07], [-6.45, -7.55, 20.04], [-6.45, -9.17, 22.08], [-8.62, -10.6, 22.2], [-8.7, -12.09, 24.33], [-6.45, -7.54, 24.16], [-8.61, -0.47, 7.72], [-10.76, -7.77, 6.99], [-10.76, -9.11, 9.25], [-4.31, -10.64, 9.36], [-4.3, -6.1, 11.51], [-10.76, -7.62, 11.46], [-10.76, -9.13, 13.63], [-4.3, -10.65, 13.63], [0.0, 0.0, 15.78], [-10.76, -7.61, 15.78], [-10.76, -9.13, 17.93], [-4.3, -10.65, 17.93], [-12.89, -12.17, 20.07], [-10.76, -7.56, 20.04], [-10.76, -9.11, 22.11], [-4.29, -10.61, 22.21], [-12.82, -12.12, 24.34], [-10.77, -7.75, 24.36], [-6.47, -4.63, 37.64], [-8.02, -7.1, 37.81], [-9.22, -9.48, 37.79], [-6.47, -7.07, 35.59], [-9.32, -7.09, 35.55], [-7.91, -9.48, 35.55], [-8.62, -8.28, 33.37], [-10.05, -10.71, 33.39], [-7.19, -5.86, 33.38], [-8.62, -5.83, 31.22], [-7.19, -8.32, 31.22], [-10.05, -8.28, 31.18], [-6.46, -4.64, 28.96], [-7.85, -7.04, 29.09], [-9.3, -9.52, 28.98], [-10.78, -9.46, 26.84], [-9.18, -7.2, 26.96], [-7.89, -9.54, 26.74], [-10.77, -7.06, 37.64], [-3.71, -9.53, 37.81], [-4.92, -11.91, 37.79], [-10.77, -9.5, 35.59], [-5.02, -9.53, 35.55], [-12.21, -11.91, 35.55], [-4.32, -10.72, 33.37], [-1.44, -0.97, 33.39], [-11.49, -8.29, 33.38], [-4.31, -8.29, 31.23], [-11.48, -10.71, 31.18], [-5.74, -10.73, 31.19], [-10.77, -7.05, 29.0], [-3.61, -9.48, 29.0], [-5.04, -11.95, 28.97], [-6.47, -11.95, 26.8], [-4.97, -9.52, 26.78], [-12.26, -11.92, 26.77], [-6.47, -9.5, 37.64], [-8.02, -11.96, 37.81], [-4.92, -2.17, 37.79], [-6.47, -11.93, 35.59], [-9.32, -11.96, 35.55], [-3.6, -2.17, 35.55], [-4.32, -0.98, 33.37], [-5.74, -3.41, 33.39], [-7.19, -10.73, 33.38], [-8.62, -10.72, 31.2], [-2.88, -0.99, 31.19], [-5.74, -0.95, 31.2], [-6.46, -9.5, 29.03], [-7.9, -11.92, 28.97], [-5.04, -2.21, 29.07], [-6.47, -2.23, 26.92], [-9.29, -11.84, 26.75], [-3.73, -2.18, 26.89], [-10.77, -11.93, 37.64], [-8.02, -2.23, 37.81], [-9.22, -4.61, 37.79], [-6.47, -2.2, 35.59], [-9.32, -2.22, 35.55], [-7.91, -4.61, 35.55], [-8.62, -3.41, 33.37], [-10.05, -5.84, 33.39], [-7.19, -0.99, 33.38], [-8.62, -0.97, 31.22], [-7.19, -3.43, 31.19], [-1.45, -3.41, 31.18], [-10.77, -11.94, 28.97], [-7.88, -2.17, 29.07], [-9.31, -4.67, 28.98], [-2.16, -4.64, 26.93], [-9.19, -2.27, 26.88], [-7.98, -4.6, 26.67], [-2.16, -2.2, 37.64], [-3.71, -4.66, 37.81], [-4.92, -7.04, 37.79], [-2.16, -4.63, 35.59], [-5.02, -4.66, 35.55], [-3.6, -7.04, 35.55], [-4.32, -5.85, 33.37], [-5.74, -8.27, 33.39], [-2.88, -3.42, 33.38], [-4.31, -3.43, 31.23], [-2.87, -5.85, 31.19], [-5.74, -5.82, 31.21], [-2.16, -2.2, 28.98], [-3.63, -4.62, 28.99], [-5.06, -7.08, 29.08], [-6.47, -7.09, 26.87], [-4.92, -4.49, 26.64], [-3.74, -7.12, 26.94]], "relaxed_positions_A": [[-8.61, -6.55, 7.72], [-6.46, -1.69, 6.99], [-6.46, -3.03, 9.25], [-8.61, -4.56, 9.36], [-8.61, -0.01, 11.51], [-6.45, -1.54, 11.46], [-6.45, -3.04, 13.63], [-8.61, -4.56, 13.63], [-8.61, -6.09, 15.78], [-6.45, -1.52, 15.78], [-6.45, -3.04, 17.93], [-8.61, -4.56, 17.93], [-8.62, -6.06, 20.11], [-6.46, -1.53, 20.06], [-6.47, -3.22, 22.08], [-8.69, -4.59, 22.3], [-8.62, -5.96, 24.62], [-6.5, -1.73, 24.18], [-4.31, -6.55, 7.72], [-2.15, -1.69, 6.99], [-2.15, -3.03, 9.25], [-4.31, -4.56, 9.36], [-4.3, -0.01, 11.51], [-2.15, -1.54, 11.46], [-2.15, -3.04, 13.63], [-4.3, -4.56, 13.63], [-4.3, -6.09, 15.78], [-2.15, -1.52, 15.78], [-2.15, -3.04, 17.93], [-4.3, -4.56, 17.93], [-4.3, -6.07, 20.09], [-2.16, -1.47, 20.05], [-2.16, -3.02, 22.14], [-4.25, -4.57, 22.24], [-4.33, -5.91, 24.56], [-2.23, -1.34, 24.28], [-4.31, -0.47, 7.72], [-6.46, -7.77, 6.99], [-6.46, -9.11, 9.25], [-8.61, -10.64, 9.36], [-8.61, -6.1, 11.51], [-6.45, -7.62, 11.46], [-6.45, -9.13, 13.63], [-8.61, -10.65, 13.63], [-4.3, 0.0, 15.78], [-6.45, -7.61, 15.78], [-6.45, -9.13, 17.93], [-8.61, -10.65, 17.93], [-4.33, 0.01, 20.09], [-6.47, -7.58, 20.06], [-6.46, -9.17, 22.15], [-8.65, -10.59, 22.22], [-8.86, -12.11, 24.34], [-6.46, -7.46, 24.15], [-8.61, -0.47, 7.72], [-10.76, -7.77, 6.99], [-10.76, -9.11, 9.25], [-4.31, -10.64, 9.36], [-4.3, -6.1, 11.51], [-10.76, -7.62, 11.46], [-10.76, -9.13, 13.63], [-4.3, -10.65, 13.63], [0.0, 0.0, 15.78], [-10.76, -7.61, 15.78], [-10.76, -9.13, 17.93], [-4.3, -10.65, 17.93], [-12.9, -12.16, 20.09], [-10.76, -7.57, 20.02], [-10.78, -9.08, 22.12], [-4.29, -10.61, 22.23], [-12.79, -12.18, 24.33], [-10.78, -7.69, 24.37], [-6.45, -4.64, 37.72], [-8.0, -7.1, 37.89], [-9.21, -9.48, 37.88], [-6.45, -7.07, 35.67], [-9.31, -7.1, 35.64], [-7.89, -9.48, 35.63], [-8.6, -8.29, 33.45], [-10.03, -10.71, 33.47], [-7.17, -5.86, 33.47], [-8.6, -5.85, 31.3], [-7.17, -8.3, 31.3], [-10.04, -8.3, 31.25], [-6.44, -4.65, 28.95], [-7.83, -7.05, 29.15], [-9.28, -9.52, 29.0], [-10.77, -9.45, 26.83], [-9.12, -7.28, 27.02], [-7.75, -9.65, 26.75], [-10.75, -7.07, 37.72], [-3.7, -9.53, 37.89], [-4.9, -11.92, 37.88], [-10.75, -9.51, 35.67], [-5.01, -9.53, 35.64], [-12.19, -11.91, 35.63], [-4.3, -10.72, 33.45], [-1.43, -0.98, 33.47], [-11.47, -8.3, 33.47], [-4.3, -8.3, 31.3], [-11.45, -10.71, 31.26], [-5.74, -10.75, 31.27], [-10.73, -7.05, 29.06], [-3.61, -9.5, 29.06], [-5.0, -11.94, 29.0], [-6.43, -12.01, 26.78], [-4.98, -9.49, 26.86], [-12.21, -11.88, 26.73], [-6.45, -9.5, 37.72], [-8.0, -11.97, 37.89], [-4.9, -2.18, 37.88], [-6.45, -11.94, 35.67], [-9.31, -11.97, 35.64], [-3.59, -2.18, 35.63], [-4.3, -0.98, 33.45], [-5.73, -3.41, 33.47], [-7.17, -10.73, 33.47], [-8.6, -10.73, 31.25], [-2.85, -0.97, 31.25], [-5.74, -0.98, 31.27], [-6.44, -9.48, 29.12], [-7.91, -11.94, 28.97], [-5.01, -2.2, 29.1], [-6.46, -2.27, 26.93], [-9.45, -11.83, 26.73], [-3.72, -2.24, 26.89], [-10.75, -11.94, 37.72], [-8.0, -2.23, 37.89], [-9.21, -4.61, 37.88], [-6.45, -2.2, 35.67], [-9.31, -2.23, 35.64], [-7.89, -4.61, 35.63], [-8.6, -3.42, 33.45], [-10.03, -5.85, 33.47], [-7.17, -1.0, 33.47], [-8.6, -0.98, 31.27], [-7.15, -3.43, 31.25], [-1.44, -3.42, 31.27], [-10.77, -11.96, 29.02], [-7.89, -2.18, 29.1], [-9.27, -4.67, 29.06], [-2.17, -4.68, 27.04], [-9.2, -2.24, 26.92], [-8.04, -4.59, 26.7], [-2.15, -2.2, 37.72], [-3.7, -4.67, 37.89], [-4.9, -7.05, 37.88], [-2.15, -4.64, 35.67], [-5.01, -4.66, 35.64], [-3.59, -7.05, 35.63], [-4.3, -5.85, 33.45], [-5.73, -8.28, 33.47], [-2.87, -3.43, 33.47], [-4.3, -3.42, 31.3], [-2.85, -5.84, 31.28], [-5.75, -5.82, 31.27], [-2.15, -2.22, 29.04], [-3.63, -4.62, 29.07], [-5.03, -7.09, 29.15], [-6.42, -7.06, 26.91], [-4.86, -4.53, 26.6], [-3.71, -7.1, 27.03]], "largest_force_eV_per_A": 0.063}, "run_times": ["structure search with the learned potential PET-MAD and D3 (162 atoms): 248 s on 16 vCPUs (AMD EPYC).", "r²SCAN+rVV10 potentials and edges of a bulk crystal in our DFT code (2 atoms): 4 s on 16 vCPUs (AMD EPYC).", "HSE06 band edges of a bulk crystal in our DFT code (2 atoms): 26 s on 16 vCPUs (Intel Xeon).", "r²SCAN+rVV10 relaxation of a slab in our DFT code, 3 runs (72 to 162 atoms): 46 to 496 s each on 16 vCPUs (AMD EPYC, Intel Xeon).", "r²SCAN+rVV10 single point of a slab in our DFT code (162 atoms): 247 s on 60 vCPUs (AMD EPYC).", "r²SCAN+rVV10 single point of a slab in our DFT code, 2 runs (72 to 90 atoms): 97 to 116 s each on 16 vCPUs (AMD EPYC)."]}